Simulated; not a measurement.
{"formula": "Sr2Au6Al3", "space_group": "R-3c", "property": "orbital make-up of the electronic states", "method": {"name": "r²SCAN, with Löwdin's projections of the states", "program": "our DFT code", "known_error": "In our tests on 61 crystals, our DFT code and VASP agreed within 0.05 eV on a centre and 1 point on a share nine times in ten, but another choice of orbitals often changes a share by 10 to 60% of itself, and typically moves a centre by 0.1 eV, or by 0.3 for an early metal's d and 0.7 for a metal's p."}, "notes": ["Our DFT code projects the states on free atoms' orbitals, made orthogonal by Löwdin's method, and our own script averages over energy, so counts and shares are approximate.", "A shell's centre is the mean energy of the middle 80% of its filled states, over all its element's atoms, and its marks are the means around their 10% and 90% points. Its count includes its share of the bonds, so a formally empty shell has one too.", "Energies are from the Fermi level, and states are counted down to −12 eV, or −17 for Al 3p. A shell may have gaps between its marks, so its centre is a mean and needn't be a level. Weight in a distant band can pull a mark far out, and the centre too.", "Densities of states are of both spins, and are converged to about 5%, except beside narrow peaks and in dips. Those at the Fermi level are averaged over about 0.1 eV, so beside a steep edge they take in its tail.", "The rest of the states lies in shells that aren't named, such as most elements' outer s, or in no orbital, as between the atoms. Most metals' empty p shells aren't projected on, so their neighbours' counts and shares take in part of that weight.", "The empty d shell of Sr is projected on for the shares, and not for the counts.", "The d shell of Sr is wide enough to take in part of the neighbours' states, so its weight at the Fermi level can be too high.", "These states are calculated without spin–orbit coupling, which would split Au 5d."], "structure": {"cell": {"a": 8.477, "c": 21.828}, "sites": [["Sr", "12c", 0, 0, 0.089], ["Au", "36f", 0.0213, 0.3748, 0.3482], ["Al", "18e", 0.1925, 0, 0.25]], "relaxed_in": "r²SCAN", "starting_structure": "a guess, made by putting other elements into another crystal's structure, and relaxing or resizing it with learned potentials"}, "values": {"filled_shells": {"Au 5d": {"electrons_per_atom": 9.7, "centre_eV": -4.93, "lower_mark_eV": -6.2, "upper_mark_eV": -3.5}, "Al 3p": {"electrons_per_atom": 2.6, "centre_eV": -3.57, "lower_mark_eV": -7.3, "upper_mark_eV": -0.4}}, "states_at_the_fermi_level_per_eV_per_atom": 0.38, "mean_states_per_eV_per_atom_in_ranges_from_the_fermi_level": {"−1.5 to 0 eV": 0.34, "−0.3 to 0 eV": 0.37, "0 to 0.3 eV": 0.31, "0 to 1.5 eV": 0.34}, "shares_at_the_fermi_level_percent": {"Al 3p": 39, "Sr 4d": 21, "Au 5d": 11, "the rest": 29}, "states_at_the_fermi_level_per_eV_per_atom_of_its_element": {"Sr 4d": 0.44, "Au 5d": 0.075, "Al 3p": 0.55}}, "ground_state": {"method": "r²SCAN", "program": "our DFT code", "energy_above_hull_meV_per_atom": 0, "magnetic_order": "none"}, "notes_on_the_results": {"notes": ["Within 1.5 eV of the Fermi level the density of states, per eV and atom and averaged over about 0.1 eV, is highest (0.49) at +0.90 eV. It stays above half of that from −1.48 to +1.33 eV. Within 1.5 eV of the Fermi level it is lowest (0.20) at the upper end of that range."]}, "run_times": {"this_property": ["Our DFT code, r²SCAN single point with density of states, 2 runs (22 atoms, 5×5×5 k-mesh, 10×10×10 k-mesh for the density of states): 2.0 to 2.4 min each on 16 vCPUs (Intel Xeon).", "Of these, the runs added for the analysis of the shells (methods run: r²SCAN) used 32 vCPU-minutes.", "Of these, the runs added for the analysis of the Fermi level (methods run: r²SCAN) used 38 vCPU-minutes.", "A calculation may also rest on runs that weren't added for it."]}}